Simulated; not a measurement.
{"series": "Ordered monolayers: R = dodecyl; bare α-Al₂O₃(0001); 2.56 molecules per nm²", "what_changes": "the head", "about": "These values are gathered from the members' own records, and the series may have further members that aren't given here. A pair of members is compared in the methods that have both. The methods disagree on it if two put it in opposite orders, each by more than any stated margin, and it's otherwise too close to tell if one is within that margin. Signs are counted likewise. A percentage is null where the mean size is within the margin. Agreement between methods doesn't show that they're right.", "quantities": [{"quantity": "the energy of the equation, per molecule, in eV", "members": [{"member": "R–COOH → RCOO* + H*", "rev-vdW-DF2": -3.14, "r²SCAN+rVV10": -3.15, "optB88-vdW": -3.67, "BEEF-vdW": -2.97}, {"member": "R–NH₂ → RNH₂*", "rev-vdW-DF2": -2.74, "r²SCAN+rVV10": -2.9, "optB88-vdW": -3.19, "BEEF-vdW": -2.34}, {"member": "R–OH → RO* + H*", "rev-vdW-DF2": -2.61, "r²SCAN+rVV10": -2.72, "optB88-vdW": -3.11, "BEEF-vdW": -2.27}, {"member": "R–PO(OH)₂ → RPO₃H* + H*", "note": "Protons moved as it relaxed. In each cell the molecules have given 2 to the face, where by the equation they give 1. The values are of the relaxed structure. One of the face's Al has moved by 2.0 Å under the layer, and the values include that change of the face.", "rev-vdW-DF2": -5.12, "r²SCAN+rVV10": -5.4, "optB88-vdW": -5.65, "BEEF-vdW": -4.67}, {"member": "R–SH → RS* + H*", "rev-vdW-DF2": -2.35, "r²SCAN+rVV10": -2.43, "optB88-vdW": -2.81, "BEEF-vdW": -2.01}, {"member": "R–SO₃H → RSO₃* + H*", "rev-vdW-DF2": -3.72, "r²SCAN+rVV10": -3.83, "optB88-vdW": -4.29, "BEEF-vdW": -3.47}], "agreement": {"margin": 0.1, "r²SCAN+rVV10 against rev-vdW-DF2": {"on_each_member's_sign": {"agree": 6, "disagree": 0}, "on_each_pair's_order": {"agree": 15, "disagree": 0}, "mean_difference": -0.125, "mean_absolute_difference_as_percent_of_the_mean_size": 3.8, "mean_absolute_difference_in_changes_between_members_as_percent_of_their_mean_size": 9.0}, "optB88-vdW against rev-vdW-DF2": {"on_each_member's_sign": {"agree": 6, "disagree": 0}, "on_each_pair's_order": {"agree": 14, "disagree": 0, "too_close_to_tell": 1}, "mean_difference": -0.507, "mean_absolute_difference_as_percent_of_the_mean_size": 15.4, "mean_absolute_difference_in_changes_between_members_as_percent_of_their_mean_size": 4.8}, "BEEF-vdW against rev-vdW-DF2": {"on_each_member's_sign": {"agree": 6, "disagree": 0}, "on_each_pair's_order": {"agree": 14, "disagree": 0, "too_close_to_tell": 1}, "mean_difference": 0.325, "mean_absolute_difference_as_percent_of_the_mean_size": 9.9, "mean_absolute_difference_in_changes_between_members_as_percent_of_their_mean_size": 10.5}}}, {"quantity": "the change of work function, in eV"}]}